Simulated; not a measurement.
{"formula": "Gd3AlS6", "space_group": "Cmc2_1", "property": "effective masses", "method": {"name": "r²SCAN without spin–orbit coupling or phonons, as the bare bands' conductivity masses, averaged over each edge's carriers at 300 K", "program": "The DFT code and BoltzTraP2 26.3.1", "known_error": "We have no test on magnets, whose masses depend strongly on the functional."}, "notes": ["A carrier's mass is the harmonic mean over directions.", "The distance to the next band is the least at one k-point, among the states within 0.1 eV of the edge.", "Spin–orbit coupling on its heavy atoms can change the masses markedly.", "The moments are held in their order, which a real crystal may have lost at 300 K. Another order, even of nearly the same energy, can halve or double a heavy mass.", "Coordinates of k are in the reciprocal axes of the conventional cell.", "The remaining notes are on the crystal's structure and ground state.", "The gap in r²SCAN is typically 20 to 30% too narrow, by our tests.", "r²SCAN can choose the wrong magnetic order, or give one to a crystal that really has none."], "caution": "The crystal's structure or ground state is in some doubt; see the notes after the results.", "structure": {"cell": {"a": 10.781, "b": 13.388, "c": 6.495}, "sites": [["Gd", "4a", 0, 0.0999, 0], ["Gd", "8b", 0.1846, 0.3995, 0.0837], ["Al", "4a", 0, 0.3003, 0.6253], ["S", "4a", 0, 0.2833, 0.2808], ["S", "4a", 0, 0.4575, 0.7612], ["S", "8b", 0.1623, 0.0279, 0.2916], ["S", "8b", 0.163, 0.2346, 0.7941]], "relaxed_in": "r²SCAN", "starting_structure": "a guess, made by putting other elements into another crystal's structure, and relaxing or resizing it with learned potentials"}, "values": {"electron_mass_mₑ": 2.1, "electron_masses_by_direction_mₑ": {"along a": 0.84, "along b": 6.6, "along c": 15}, "electron_density_of_states_mass_mₑ": 3.6, "effective_density_of_conduction_states_at_300_K_per_cm3": 1.7e+20, "conduction_bottom_at": "zone-boundary point k = (0, 1, 0)", "distance_to_the_next_conduction_band_of_its_spin_eV": 0.11, "hole_mass_mₑ": 1.6, "hole_masses_by_direction_mₑ": {"along c": 0.62, "along a": 7.1, "along b": 13}, "hole_density_of_states_mass_mₑ": 3.3, "effective_density_of_valence_states_at_300_K_per_cm3": 1.5e+20, "valence_top_at": "zone-boundary point k = (0, 1, 0)", "distance_to_the_next_valence_band_of_its_spin_eV": 0.0}, "ground_state": {"method": "r²SCAN", "program": "dft", "energy_above_hull_meV_per_atom": 0, "magnetic_order": "antiferromagnetic", "kind_of_order_is_decided_in_this_method": false}, "notes_on_the_results": {"notes": ["The remaining notes are on the crystal's structure and ground state.", "The magnetic order is undecided, since the lowest states are too close to rank with confidence.", "The gap depends on the order: in r²SCAN and on the same k-points, another state, with a net moment of 7.0 μB per formula unit, has a gap that is 0.05 eV narrower."]}, "run_times": {"this_property": ["r²SCAN single point with band energies, 9 runs (20 atoms, 90 k-points, spin-polarised): from 38 s (bands at 1 k-point) to 3.3 min (bands at 262 k-points) on 16 vCPUs, summing to 18 min.", "BoltzTraP2, band interpolation and Boltzmann transport (20 atoms, 40 bands, 594 irreducible k-points): 25 s on 4 vCPUs (AMD EPYC).", "Together these used 4.9 vCPU-hours."]}}